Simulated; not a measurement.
{"series": "Adsorption of compounds of In on fluorinated bixbyite In₂O₃(111), with 10.1 F per nm²", "what_changes": "the ligands", "about": "These values are gathered from the members' own records, and the series may have further members that aren't given here. A pair of members is compared in the methods that have both. The methods disagree on it if two put it in opposite orders, each by more than any stated margin, and it's otherwise too close to tell if one is within that margin. Signs are counted likewise. A percentage is null where the mean size is within the margin. Agreement between methods doesn't show that they're right.", "quantities": [{"quantity": "adsorption energy, in eV", "methods_and_checks": ["Plane-wave PAW DFT, with one adsorbate in a periodic slab's cell. A learned potential proposed the poses, r²SCAN+rVV10 relaxed the best, and the other functionals took its lowest structure, which they relaxed again on metals and left as it was elsewhere, so another form may be lower in them. Each value is for the lowest structure found in which the adsorbate stays whole, counted from the clean slab and the free adsorbate, and is negative for binding. A member that reacted in every start, or in effect in its lowest structure, is missing. Reactions weren't searched for and no barrier was calculated, so a member with no remark on a lower product may be only metastable too. Members can also differ in their cell, as each one's coverage shows, and unlike surfaces in their slab's thickness and in how fully they're ended."], "members": [{"member": "InCl3", "note": "0.6 per nm²; In bonded to the surface's F at 2.06 Å, with 4 In–F bonds of the slab opened; counted from the monomer, though its vapour can be largely dimers; its class is unchecked against measurements", "r²SCAN+rVV10": -2.47, "rev-vdW-DF2": -1.88, "HSE06-D3": -2.43, "ωB97M-V": -2.4}, {"member": "InCp", "note": "0.6 per nm²; In bonded to the surface's In at 2.70 Å, with 1 In–F bond of the slab opened; its class is unchecked against measurements", "r²SCAN+rVV10": -1.54, "rev-vdW-DF2": -1.29, "RPBE-D3": -1.12, "HSE06-D3": -1.62, "ωB97M-V": -1.45}, {"member": "InMe3", "note": "0.6 per nm²; In bonded to the surface's F at 2.15 Å, with 1 In–C bond much stretched; on a denser k-mesh than usual; this state may have a partly filled band, so its energy may depend more than usual on the coverage; the search also met a lower product of a reaction, at -2.18 eV in r²SCAN+rVV10; that product may have a partly filled band, so its energy may depend more than usual on the coverage; its class is unchecked against measurements; its own record has a doubt", "rev-vdW-DF2": -1.37, "RPBE-D3": -1.2}, {"member": "InMe2(dmp)", "note": "0.6 per nm²; C bonded to the surface's In at 2.16 Å, with 1 In–C bond much stretched, with 1 In–O and 1 In–F bonds of the slab opened; its class is unchecked against measurements; its own record has a doubt", "r²SCAN+rVV10": -2.43, "rev-vdW-DF2": -2.17, "RPBE-D3": -2.11, "HSE06-D3": -2.53, "ωB97M-V": -2.43}, {"member": "In(NMe2)3", "note": "0.6 per nm²; N bonded to the surface's In at 2.23 Å, with 2 In–F bonds of the slab opened; counted from the monomer, though its vapour can be largely dimers; its class is unchecked against measurements; its own record has a doubt", "r²SCAN+rVV10": -3.94, "rev-vdW-DF2": -3.31, "RPBE-D3": -2.81, "HSE06-D3": -3.84}, {"member": "In(acac)3", "note": "0.6 per nm²; O bonded to the surface's In at 2.14 Å, with 1 In–O bond much stretched; its class is unchecked against measurements; its own record has a doubt", "r²SCAN+rVV10": -2.56, "rev-vdW-DF2": -1.85, "RPBE-D3": -1.34, "HSE06-D3": -2.36, "ωB97M-V": -2.62}]}]}